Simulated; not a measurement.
{"series": "Pairs of an interstitial H with a defect on a site of O in quartz-type GeO2, at the charge 0", "what_changes": "the partner", "about": "These values are gathered from the members' own records, and the series may have further members that aren't given here. A pair of members is compared in the methods that have both. The methods disagree on it if two put it in opposite orders, each by more than any stated margin, and it's otherwise too close to tell if one is within that margin. Signs are counted likewise. A percentage is null where the mean size is within the margin. Agreement between methods doesn't show that they're right.", "quantities": [{"quantity": "the relaxation volume, in Å³", "methods_and_checks": ["Plane-wave PAW DFT, from supercells' stresses, with each method on its own lattice. Against measurements, and as a share of their mean size, HSE06 missed the volumes of 12 dopants in Si, Ge, GaAs and diamond by 20% on average, the pressure shifts of 16 levels in Si, Ge, GaAs and InP by 19%, and the traceless dipoles of 6 defects in Si and diamond by 26%, with every clear sign right. Most of those levels' shifts are largely the band's own. No other host was checked, and so no oxide or nitride."], "members": [{"member": "F on a site of O", "HSE06": 14.2, "DD-r²SCAN": 13.4, "r²SCAN": 13.7}, {"member": "N on a site of O", "HSE06": 4.5, "DD-r²SCAN": 4.5, "r²SCAN": 4.2}], "agreement": {"margin": 0.7, "all methods": {"on_each_member's_sign": {"agree": 2, "disagree": 0}, "on_each_pair's_order": {"agree": 1, "disagree": 0}}, "DD-r²SCAN against HSE06": {"on_each_member's_sign": {"agree": 2, "disagree": 0}, "on_each_pair's_order": {"agree": 1, "disagree": 0}, "mean_difference": -0.4, "mean_absolute_difference_as_percent_of_the_mean_size": 4.3, "mean_absolute_difference_in_changes_between_members_as_percent_of_their_mean_size": 8.2}, "r²SCAN against HSE06": {"on_each_member's_sign": {"agree": 2, "disagree": 0}, "on_each_pair's_order": {"agree": 1, "disagree": 0}, "mean_difference": -0.4, "mean_absolute_difference_as_percent_of_the_mean_size": 4.3, "mean_absolute_difference_in_changes_between_members_as_percent_of_their_mean_size": 2.1}}}]}